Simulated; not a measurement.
{"formula": "K2RaBr6", "space_group": "P-1", "property": "Bader charges", "method": {"name": "r²SCAN+rVV10, with Bader's analysis of the density", "program": "our DFT code", "known_error": "In our tests on over 100 crystals, our DFT code's and VASP's mean charges of an element differed by 0.01 e in the median, and by about 0.3 e at most, in perchlorates, where our DFT code's match a calculation with all the electrons."}, "notes": ["Sites are numbered by element in the order of the structure's list, and are given only where an element's atoms differ by 0.05 e or more.", "A Bader charge is not an oxidation state: in a salt it's usually smaller, and in an alloy it also counts how the atoms share the space.", "Our own script averages the atoms' charges, and gives any maximum of the density on a bond between two like atoms of a non-metal or metalloid to those atoms.", "The values leave out spin–orbit coupling.", "The remaining notes are on the crystal's structure and ground state.", "Nearly all the compounds of Ra from which the hull is built are copies of like elements' compounds, so a missing competing phase is likelier than usual.", "The gap of a halide in r²SCAN+rVV10 is typically 25 to 35% too narrow, by our tests."], "values": {"mean_charges_e": {"K": 0.85, "Ra": 1.6, "Br": -0.55}, "charges_of_unlike_sites_e": {"Br1": -0.66, "Br2": -0.18, "Br3": -0.81}, "mean_basin_volumes_Å3": {"K": 21.6, "Ra": 32.6, "Br": 39.3}}, "structure": {"cell": {"a": 4.745, "b": 8.093, "c": 8.912, "alpha": 69.95, "beta": 82.84, "gamma": 75.86}, "sites": [["K", "2i", 0.2306, 0.6101, 0.7108], ["Ra", "1a", 0, 0, 0], ["Br", "2i", 0.1642, 0.66, 0.3269], ["Br", "2i", 0.304, 0.1009, 0.5504], ["Br", "2i", 0.358, 0.2631, 0.0716]], "relaxed_in": "r²SCAN+rVV10", "starting_structure": "a guess, made by putting other elements into another crystal's structure, with its cell estimated from like compounds, by learned potentials and a fit to DFT's volumes"}, "ground_state": {"method": "r²SCAN+rVV10", "program": "our DFT code", "energy_above_hull_meV_per_atom": 48, "magnetic_order": "none"}, "run_times": {"this_property": ["Our DFT code, r²SCAN+rVV10 single point with Bader charges (9 atoms, 140 k-points): 26 s on 16 vCPUs (Intel Xeon)."]}}